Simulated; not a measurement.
{"formula": "Ba(PF6)2", "space_group": "P1", "property": "effective masses", "method": {"name": "r²SCAN+rVV10 without spin–orbit coupling or phonons, as the bare bands' conductivity masses, averaged over each edge's carriers at 300 K", "program": "The DFT code and BoltzTraP2 26.3.1", "known_error": "We have no test on bands as narrow as its holes', whose masses depend strongly on the functional, and whose real carriers often hop as small polarons, while in our tests the electrons' masses of 12 semiconductors were 8% off HSE06's."}, "notes": ["A carrier's mass is the harmonic mean over directions.", "The distance to the next band is the least at one k-point, among the states within 0.1 eV of the edge.", "A density-of-states mass gives the effective density of states at 300 K, and can lie under the conductivity mass where a band isn't parabolic.", "Values are capped at 50 mₑ. A heavier mass is only rough, and the interpolation's noise can make it far too light.", "Coordinates of k are in the reciprocal axes of the conventional cell.", "The remaining notes are on the crystal's structure and ground state.", "The gap of a halide in r²SCAN+rVV10 is typically 25 to 35% too narrow, by our tests."], "caution": "The crystal's structure or ground state is in some doubt; see the notes after the results.", "structure": {"cell": {"a": 4.882, "b": 5.206, "c": 9.242, "alpha": 76, "beta": 74.51, "gamma": 62.12}, "sites": [["Ba", "1a", 0, 0, 0], ["P", "1a", 0.4974, 0.545, 0.2657], ["P", "1a", 0.8795, 0.6899, 0.7357], ["F", "1a", 0.0377, 0.5253, 0.8971], ["F", "1a", 0.0714, 0.8837, 0.7053], ["F", "1a", 0.1601, 0.4382, 0.6507], ["F", "1a", 0.1211, 0.73, 0.2947], ["F", "1a", 0.4594, 0.4692, 0.1036], ["F", "1a", 0.4799, 0.2525, 0.3504], ["F", "1a", 0.5154, 0.848, 0.1559], ["F", "1a", 0.539, 0.6333, 0.4045], ["F", "1a", 0.5938, 0.9377, 0.8456], ["F", "1a", 0.6796, 0.4954, 0.7939], ["F", "1a", 0.7134, 0.8556, 0.5973], ["F", "1a", 0.8758, 0.3745, 0.2088]], "relaxed_in": "r²SCAN+rVV10", "starting_structure": "a guess, made by putting other elements into another crystal's structure, and relaxing or resizing it with learned potentials"}, "values": {"electron_mass_mₑ": 0.74, "electron_masses_by_direction_mₑ": {"at 3° from a": 0.61, "at 8° from the normal to the ac plane": 0.72, "at 3° from the normal to the ab plane": 0.97}, "electron_mass_within_layers_mₑ": 0.66, "electron_density_of_states_mass_mₑ": 0.73, "effective_density_of_conduction_states_at_300_K_per_cm3": 1.6e+19, "conduction_bottom_at": "Γ", "distance_to_the_next_conduction_band_eV": 1.18, "hole_mass_mₑ": 49, "hole_masses_by_direction_mₑ": {"at 7° from the normal to the ab plane": 20, "at 17° from the normal to the bc plane": "over 50", "at 6° from b": "over 50"}, "hole_mass_within_layers_mₑ": "over 50", "hole_density_of_states_mass_mₑ": 31, "effective_density_of_valence_states_at_300_K_per_cm3": 4.3e+21, "valence_top_at": "zone-boundary point k = (0, 0.5, 0.5)", "distance_to_the_next_valence_band_eV": 0.01}, "ground_state": {"method": "r²SCAN+rVV10", "program": "dft", "energy_above_hull_meV_per_atom": 0, "magnetic_order": "none"}, "notes_on_the_results": {"notes": ["Holes, whose edge lies at the zone-boundary point k = (0, 0.5, 0.5): 19.6 mₑ at 7° from the normal to the ab plane, 170 at 17° from the normal to the bc plane and 220 at 6° from b, with a harmonic mean of 48.6. Within the layers the mass runs from 150 mₑ at 11° from the normal to the bc plane to 210 at 4° from b, with a harmonic mean of 180. Their density-of-states mass, with all bands and valleys, is 30.7 mₑ. At the edge's own wavevector, the next band lies 0.12 eV lower. Among the states within 0.1 eV of the edge, that vertical distance falls to about 0.01 eV.", "The remaining notes are on the crystal's structure and ground state.", "Learned potentials relaxed some other structures of this formula and put them higher, and DFT didn't calculate them, so one may still be lower."]}, "run_times": {"this_property": ["r²SCAN+rVV10 single point with band energies, 5 runs (15 atoms, 60 k-points): from 18 s (bands at 146 k-points) to 27 s (bands at 320 k-points) on 16 vCPUs (AMD EPYC), summing to 2.0 min.", "BoltzTraP2, band interpolation and Boltzmann transport (15 atoms, 7 bands, 674 irreducible k-points): 13 s on 4 vCPUs (Intel Xeon).", "Together these used 33 vCPU-minutes."]}}